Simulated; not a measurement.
{"property": "local vibrational modes of a defect", "host": "β-Si₃N₄", "formula": "Si3N4", "defect": "C on a site of Si paired with an interstitial H", "symbol": "C_Si–H_i", "charge": "+1", "space_group_of_the_host": "P6_3/m", "series": ["Local modes of an interstitial H paired with another defect, in β-Si₃N₄", "Local modes of C_Si–H_i in β-Si₃N₄, by charge", "Local modes of C_Si–H_i(+1) across hosts"], "method": "Every value is calculated by DFT, and not measured, in the plane-wave PAW program VASP 6.6.1, and is in the meta-GGA r²SCAN unless it's under another method's name. The cell has 84 sites, on the lattice of r²SCAN in our DFT code, with one mean-value k-point, a cutoff of 500 eV and the PAW files C_GW_new, H_GW, N_GW_new and Si. Its charge has a uniform background, and its forces no correction for that. Each run began with a rough one in PBEsol, from neutral atoms, whose mismatch in charge can set off a BRMIX warning there. The form and spin that it starts from were the lowest at this charge in HSE06, in a search of many sites, shapes and spins in our DFT code, on an earlier build, in which this charge is stable for some Fermi levels. That leaves out states whose carrier spreads into the host's bands. Such a search misses a lower form in about 4% of cases. r²SCAN relaxed that start, and moved each light atom (H#2 and C#1) by ±0.02 Å along three axes. The other force constants began as the perfect supercell's in r²SCAN, with guessed springs for new bonds. Those that a local mode needs were then calculated, by further moves along it, until at least 95% of it lay along calculated moves. That analysis is by our own code. To compare methods, the screened hybrid HSE06 and the GGAs PBEsol and RPBE were each set to relax the defect in that cell, and to move it there along the highest of those modes, up to three (only the highest of a degenerate set), allowing for a small change in their shape. All keep that one lattice. Each method's own would change its values. A stretch's anharmonic levels solve Schrödinger's equation on r²SCAN's curve along that mode alone. That leaves out its coupling to bends, rotation and the neighbours' own motion, which matters most for H between two atoms or in a strong hydrogen bond. There is no dispersion term, spin–orbit coupling, temperature or zero-point expansion of the lattice.", "lab_check": "For modes of H, r²SCAN passed a check against 43 measured lines, mostly stretches, in Si, Ge, III–V and II–VI compounds and oxides. Taking the anharmonic fundamental where one is given, it was 3.3% off on average and 12% at worst, and its changes between defects in one host were 15% off, with the right sign in all 61 that were over 3%. Ten of those stretches have only a harmonic value, which was 5% too high on average. With the same anharmonic shifts, HSE06 was about 4% off (mostly too high), PBEsol 6% (mostly too low) and RPBE 3%. For modes of heavier atoms, r²SCAN passed a check against 45 measured lines in semiconductors, with none in an oxide. It found no mode for one. Its harmonic values of the rest were 2.0% off on average and 9% at worst, and its changes between defects in one host were 8% off, with the right sign in 269 of the 270 that were over 3%. HSE06 was about 2% off, and PBEsol and RPBE 3 to 4% too low. Over both H and heavier atoms, 45 isotope shifts were 4.6% off. Most of the measured lines were read in abstracts, reviews and tables, and no mode in a gap of the host's bands was among them.", "known_error": "In 95 defects in oxides, nitrides and other crystals with wide gaps, a cell of about twice this size changed local modes by 0.5% on average and 2.6% at most, but for one that relaxed otherwise. A 2×2×2 k-mesh changed those of about 120 defects by 0.2% on average and 3% at most. Harder PAW files at 950 eV changed 115 defects' modes by 0.5% on average and 7% at most. Moving every atom changed three defects' by at most 0.2%. A mode near a band's edge can count as local in one cell and not in another, and one can be missed if it's weakly localised, above all in a gap, or if it lies mostly on a displaced neighbour. Under 1,000 cm⁻¹ HSE06's values, which come from its forces, are now and then rough. ", "definitions": "A local mode here lies outside the perfect crystal's phonon bands (over 1% above their top, or in a gap and 2.5% clear of them), and has at least 30% of its kinetic energy on the light atoms and their neighbours. The defect's other atoms may have modes of their own, which are given apart, and only where they were calculated and lie over 2% above the bands. The point group is that of the atoms within about 3 Å of the defect, to 0.05 Å. Modes that it makes degenerate are given as one, at their mean, since the cell's shape and its k-points can split them, and can lower the point group too. Wavenumbers are harmonic unless they're called anharmonic, and are for each element's commonest isotope. Whether a mode shows in infrared absorption or Raman scattering isn't calculated. A light atom's force constants and own wavenumbers are with every other atom held, along its three principal axes, and aren't lines of a spectrum. Its quartiles are those of the wavenumbers among which its kinetic energy along that axis is shared once all atoms move. Inside the host's bands these are rough, since they rest mostly on the perfect crystal's force constants, and are no sharp lines. A small v is a vacancy.", "notes": ["HSE06 has no value for a mode that may mix strongly with others in that method, or that it found unstable."], "structure_in_r²SCAN": {"shape": "One C lies 0.72 Å from a 4-fold site of Si, with 3 N at 1.37 to 1.41 Å. One H lies between the sites, with 1 N at 1.00 Å. Those two atoms are 2.16 Å apart.", "point_group": "C1", "atoms_Å": {"C#1": "0.000 0.000 0.000", "H#2": "0.090 2.003 0.799", "N#3": "0.187 2.629 0.020", "N#4": "1.371 -0.084 0.006", "N#5": "-0.690 0.032 -1.220", "N#6": "-0.685 0.036 1.237", "N#7": "0.157 2.408 2.835", "Si#8": "-1.253 3.540 -0.004", "Si#9": "1.796 3.193 -0.007"}, "largest_force_left_eV/Å": 0.006}, "electrons_in_r²SCAN": {"net_spin_μB": 0, "least_gap_within_one_spin_at_the_k_point_eV": 3.27, "energies_of_other_net_spins_above_it_unrelaxed_eV": {"2 μB": 3.46}}, "top_of_the_host's_phonon_bands_in_r²SCAN": "1121 cm⁻¹, from the force constants of a perfect cell of 168 sites. Those lack the long-range field of the longest longitudinal optical waves, which may lie higher, or in a gap. Without that field a gap among the optical bands can also close, and a mode in it then isn't listed.", "local_modes": [{"r²SCAN_wavenumber_cm⁻¹": 3607, "degeneracy": 1, "lies": "222% above the host's phonon bands", "motion": "It mainly stretches N#3–H#2.", "shares_of_its_kinetic_energy": {"H#2": 0.94, "N#3": 0.06}, "moves_for_a_longest_of_1": {"H#2": "-0.09 -0.65 0.75", "N#3": "0.01 0.04 -0.05"}, "changes_of_bonds_with_those_moves": {"H#2–N#3": 1.07}, "direction_of_H#2's_move": "41° from the c axis", "isotopes_in_r²SCAN": [{"change": "D in place of H at H#2", "wavenumber_cm⁻¹": 2628, "shift_cm⁻¹": -979.5, "ratio_of_H's_to_D's": 1.373}, {"change": "¹⁵N in place of ¹⁴N at N#3", "wavenumber_cm⁻¹": 3600, "shift_cm⁻¹": -7.1}], "anharmonic_in_r²SCAN": {"fundamental_cm⁻¹": 3471, "change_from_the_harmonic_%": -3.8, "first_overtone_cm⁻¹": 6800, "fundamental_with_D_cm⁻¹": 2556, "ratio_of_H's_to_D's": 1.358, "change_in_N#3–H#2_in_Å_and_energy_in_eV": ["-0.254 2.674", "-0.127 0.481", "0.000 0.000", "0.127 0.281", "0.254 0.882", "0.380 1.583"], "notes": ["Of the terms that are left out, the neighbours' giving way to its mean pull would by itself lower it by roughly 1%."]}, "by_method_cm⁻¹": {"r²SCAN": 3607, "HSE06": 3639, "PBEsol": 3346, "RPBE": 3481}, "methods'_range_as_%_of_their_mean": 8.3}, {"r²SCAN_wavenumber_cm⁻¹": 1296, "degeneracy": 1, "lies": "16% above the host's phonon bands", "motion": "It mainly stretches N#4–C#1.", "shares_of_its_kinetic_energy": {"C#1": 0.59, "N#4": 0.22, "H#2": 0.04, "N#5": 0.03, "N#6": 0.02}, "moves_for_a_longest_of_1": {"C#1": "-1.00 -0.02 -0.08", "H#2": "-0.92 0.17 0.03", "N#3": "0.14 -0.01 0.00", "N#4": "0.56 -0.06 0.02", "N#5": "0.19 0.03 0.06", "N#6": "0.18 0.04 0.00"}, "changes_of_bonds_with_those_moves": {"C#1–N#4": 1.56, "C#1–N#5": -0.7, "C#1–N#6": -0.5}, "direction_of_C#1's_move": "85° from the c axis", "isotopes_in_r²SCAN": [{"change": "D in place of H at H#2", "wavenumber_cm⁻¹": 1291, "shift_cm⁻¹": -4.3, "ratio_of_H's_to_D's": 1.003}, {"change": "¹³C in place of ¹²C at C#1", "wavenumber_cm⁻¹": 1267, "shift_cm⁻¹": -28.5}, {"change": "¹⁵N in place of ¹⁴N at N#4", "wavenumber_cm⁻¹": 1287, "shift_cm⁻¹": -9.1}], "by_method_cm⁻¹": {"r²SCAN": 1296, "HSE06": 1325, "PBEsol": 1292, "RPBE": 1289}, "methods'_range_as_%_of_their_mean": 2.8}, {"r²SCAN_wavenumber_cm⁻¹": 1207, "degeneracy": 1, "lies": "8% above the host's phonon bands", "motion": "It's shared by C#1 and H#2.", "shares_of_its_kinetic_energy": {"H#2": 0.39, "C#1": 0.25, "N#3": 0.14, "N#5": 0.05, "N#6": 0.03, "N#4": 0.02}, "moves_for_a_longest_of_1": {"C#1": "0.06 0.00 0.22", "H#2": "-0.98 0.18 0.02", "N#3": "0.16 -0.02 -0.01", "N#4": "-0.03 0.01 -0.05", "N#5": "-0.03 0.00 -0.09", "N#6": "0.01 -0.02 -0.07"}, "changes_of_bonds_with_those_moves": {"C#1–N#5": 0.32, "C#1–N#6": -0.24}, "direction_of_H#2's_move": "89° from the c axis", "isotopes_in_r²SCAN": [{"change": "D in place of H at H#2", "no_value": "It then mixes with other modes, or no longer counts as local."}, {"change": "¹³C in place of ¹²C at C#1", "wavenumber_cm⁻¹": 1201, "shift_cm⁻¹": -6.3}, {"change": "¹⁵N in place of ¹⁴N at N#3", "wavenumber_cm⁻¹": 1203, "shift_cm⁻¹": -4.0}], "by_method_cm⁻¹": {"r²SCAN": 1207, "PBEsol": 1206, "RPBE": 1198}, "methods'_range_as_%_of_their_mean": 0.7}, {"r²SCAN_wavenumber_cm⁻¹": 1192, "degeneracy": 1, "lies": "6% above the host's phonon bands", "motion": "It's shared by C#1 and H#2.", "shares_of_its_kinetic_energy": {"C#1": 0.37, "H#2": 0.24, "N#3": 0.1, "N#5": 0.07, "N#4": 0.05, "N#6": 0.04}, "moves_for_a_longest_of_1": {"C#1": "0.09 -0.01 -0.35", "H#2": "-0.97 0.23 0.08", "N#3": "0.18 -0.01 -0.01", "N#4": "-0.08 0.02 0.09", "N#5": "0.02 -0.02 0.14", "N#6": "-0.03 0.00 0.11"}, "changes_of_bonds_with_those_moves": {"C#1–N#4": -0.17, "C#1–N#5": -0.4, "C#1–N#6": 0.46}, "direction_of_C#1's_move": "14° from the c axis", "isotopes_in_r²SCAN": [{"change": "D in place of H at H#2", "no_value": "It then mixes with other modes, or no longer counts as local."}, {"change": "¹³C in place of ¹²C at C#1", "wavenumber_cm⁻¹": 1170, "shift_cm⁻¹": -22.2}]}, {"r²SCAN_wavenumber_cm⁻¹": 786, "degeneracy": 1, "lies": "in the gap between the host's phonon bands, from 735 to 854 cm⁻¹", "motion": "It's mostly a motion of other atoms, with under a tenth of its kinetic energy on H#2 and C#1.", "shares_of_its_kinetic_energy": {"N#3": 0.33, "Si#9": 0.19, "Si#8": 0.14, "H#2": 0.09}, "moves_for_a_longest_of_1": {"H#2": "0.29 0.92 0.27", "N#3": "0.06 0.48 -0.19", "N#5": "0.03 -0.01 -0.06", "N#7": "0.00 -0.03 0.07", "Si#8": "0.16 -0.17 0.05", "Si#9": "-0.19 -0.20 0.07"}, "isotopes_in_r²SCAN": [{"change": "D in place of H at H#2", "wavenumber_cm⁻¹": 771, "shift_cm⁻¹": -14.3, "ratio_of_H's_to_D's": 1.019}]}], "light_atoms_in_r²SCAN": [{"atom": "H#2", "neighbours_Å": {"N#3": 1.005}, "nearest_N_O_or_F_that_it_faces": "N#7, at 2.08 Å from it and 2.82 Å from N#3, with an angle of 130° at the H", "principal_axes": [{"axis": "-0.09 -0.66 0.75", "force_constant_eV/Å²": 45.4, "own_wavenumber_cm⁻¹": 3502, "quartiles_cm⁻¹": [3610, 3610, 3610]}, {"axis": "-0.98 0.19 0.05", "force_constant_eV/Å²": 4.67, "own_wavenumber_cm⁻¹": 1123, "quartiles_cm⁻¹": [1020, 1190, 1210]}, {"axis": "0.18 0.73 0.66", "force_constant_eV/Å²": 0.87, "own_wavenumber_cm⁻¹": 484, "quartiles_cm⁻¹": [280, 340, 590]}], "harmonic_zero_point_energy_saved_by_D_meV": 89}, {"atom": "C#1", "neighbours_Å": {"N#4": 1.373, "N#5": 1.401, "N#6": 1.414}, "principal_axes": [{"axis": "-0.99 -0.02 -0.14", "force_constant_eV/Å²": 53.2, "own_wavenumber_cm⁻¹": 1098, "quartiles_cm⁻¹": [660, 1300, 1300]}, {"axis": "-0.14 0.02 0.99", "force_constant_eV/Å²": 45.6, "own_wavenumber_cm⁻¹": 1016, "quartiles_cm⁻¹": [590, 1190, 1190]}, {"axis": "0.02 -1.00 0.02", "force_constant_eV/Å²": 19.5, "own_wavenumber_cm⁻¹": 665, "quartiles_cm⁻¹": [450, 750, 750]}]}], "bonds_by_method_Å": {"H#2–N#3": {"r²SCAN": 1.005, "HSE06": 1.004, "PBEsol": 1.027, "RPBE": 1.014}, "H#2···N#7": {"r²SCAN": 2.077, "HSE06": 2.066, "PBEsol": 1.922, "RPBE": 1.994}, "mean from C#1 to N#4, N#5 and N#6": {"r²SCAN": 1.396, "HSE06": 1.391, "PBEsol": 1.395, "RPBE": 1.398}}, "host_crystal": {"primitive_cell_Å": ["0.0000 0.0000 -2.9061", "3.8027 -6.5865 0.0000", "-7.6055 0.0000 0.0000"], "supercell_matrices": {"84 sites": [[2, 1, 0], [2, -1, -1], [-2, 0, -1]]}}, "run_times": ["r²SCAN relaxation, force constants and local modes, in VASP, in the small cell (85 atoms): 3,642 s on 16 vCPUs (AMD EPYC).", "HSE06 relaxation and displacements, in VASP, in the small cell (85 atoms): 1,780 s on 16 vCPUs (AMD EPYC).", "PBEsol relaxation and displacements, in VASP, in the small cell (85 atoms): 252 s on 16 vCPUs (Intel Xeon).", "RPBE relaxation and displacements, in VASP, in the small cell (85 atoms): 242 s on 16 vCPUs (AMD EPYC).", "r²SCAN single point at another spin, in VASP, in the small cell (85 atoms): 125 s on 16 vCPUs (AMD EPYC)."]}